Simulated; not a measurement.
{"material": "P6₃/mmc InGaO₃(0001) on Cm ScAl₃N₄(010) [wurtzite (11-20)]", "family": "junctions of semiconductors and insulators", "design": {"substrate": "ScAl3N4", "film": "InGaO3", "fit": 1}, "method": "One abrupt interface between two stoichiometric slabs in vacuum, at 0 K, with the film strained to the substrate. Indices are on the axes of each space group's standard setting. Each crystal was relaxed beforehand in r²SCAN+rVV10 in VASP. The learned potential PET-MAD ranked its faces and endings, and with D3 chose the arrangement, and but for magnetic metals and some other magnets set the film's thinning and inner displacements and each slab's far face, which DFT holds as they are. r²SCAN+rVV10 in our DFT code (PAW, 480 eV, dipole correction) relaxed up to 6 Å on each side of the interface, and the same atoms of each slab alone, for up to three pairs of endings. The values are those of the pair with the highest work of separation less the cost of its two cuts, which is the potential's less what the bare slabs gain in DFT. Band edges are those of the unstrained bulk crystals in HSE06, plus any spin–orbit shift from r²SCAN in VASP, lined up by the atoms' potentials in each slab's middle, and followed to the interface along any field there.", "check_against_measurements": {"summary": "The valence offsets were compared with published measurements on 103 pairs, whatever face was measured, and the conduction offsets on 40, many of them derived from measured gaps. They were 0.91 and 0.93 eV off (root mean square). Half of the valence offsets were within 0.38 eV, but 19 missed by over 1 eV, and the worst by 3.9 eV. Sorted afterwards, those with a face that is said to be made neutral by a partly filled plane, or with a warning of a field, did no better than predicting no change, and those with a gap of over 6 eV were about 1.2 eV off. The work and the dipole are unchecked. About a fifth of the library was added after this comparison: most of its magnets, ordered alloys and semimetals, every crystal of over 24 atoms, and those with Pr, Nd or a noble gas.", "properties": {"valence offset": {"bar": "missed, with a mean error in a change of 0.92 eV, against a bar of 0.35 and 1.76 for predicting no change", "least_change_taken_as_resolved": "0.95 eV"}, "conduction offset": {"bar": "missed, with a mean error in a change of 0.70 eV, against a bar of 0.35 and 1.42 for predicting no change", "least_change_taken_as_resolved": "0.95 eV"}}}, "known_limit": "Our DFT code often warns that a k-mesh, which is shifted off Γ, lacks the crystal's symmetry. For 107 bulk crystals with that warning, the HSE06 gaps were within 0.1 eV of VASP's. Its effect on the slabs is untested.", "warnings": ["ScAl₃N₄ is a small ordered cell, which stands for a crystal whose mixed atoms are usually disordered. Its gap and band edges may differ from a random one's by a few tenths of an eV.", "Nothing tests how far the two crystals would react in time, or whether this interface could be grown. Other faces, endings or oxygen contents can give very different values."], "caution": "Some of these results are doubtful; see the notes after them.", "substrate": {"formula": "ScAl3N4", "space_group": "Cm", "lattice_lengths_A": [11.554, 3.202, 5.592], "face": "(010)", "cells_in_the_ending": 1, "outer_planes_before_relaxing": "ScAl₃N₄, ScAl₃N₄ at 1.6 Å", "on_the_relaxed_bare_face": "each element's outermost atom lies at a depth of 0.0 Å for Sc, 0.1 Å for N and 0.4 Å for Al", "hse06_gap_eV": 5.04, "r2scan_rvv10_gap_without_spin_orbit_coupling_eV": 4.23, "spin_orbit_coupling_included": false, "bare_ionisation_energy_eV": 6.02, "bare_electron_affinity_eV": 0.98}, "film": {"formula": "InGaO3", "space_group": "P6_3/mmc", "lattice_lengths_A": [3.322, 3.322, 12.027], "face": "(0001)", "cells_in_the_ending": 2, "outer_planes_before_relaxing": "GaO, O₂ at 2.0 Å", "on_the_relaxed_bare_face": "each element's outermost atom lies at a depth of 0.0 Å for O, 0.7 Å for Ga and 3.5 Å for In", "note": "The lattice lengths are the unstrained crystal's, and the bare levels the strained film's.", "hse06_gap_eV": 3.3, "r2scan_rvv10_gap_without_spin_orbit_coupling_eV": 2.19, "spin_orbit_coupling_included": true, "bare_ionisation_energy_eV": 7.9, "bare_electron_affinity_eV": 4.6}, "fit": "6 cells of InGaO₃(0001) on 1 of ScAl₃N₄(010), with [01-10] along [001], in 56.5 Å² and 186 atoms; the film is strained by +1.5% and −2.8% in the plane and +0.7% along its normal", "values": {"valence_offset_eV": -1.75, "conduction_offset_eV": -3.49, "work_of_separation_J_per_m2": 2.72, "shortest_distance_across_A": 1.72, "interface_dipole_eV": 0.13, "alignment": "staggered (type II), with the lower conduction edge in InGaO₃ and the higher valence edge in ScAl₃N₄"}, "standard_errors": {}, "definitions": {"valence_offset_eV": "The film's valence edge less the substrate's.", "conduction_offset_eV": "The film's conduction edge less the substrate's.", "work_of_separation_J_per_m2": "The energy to part the interface into two relaxed slabs, with the film still strained.", "shortest_distance_across_A": "The shortest distance between an atom of the substrate and one of the film.", "interface_dipole_eV": "How far joining raises the film's levels against the substrate's, from where a common vacuum level puts them."}, "search": ["the learned potential PET-MAD, with D3's dispersion, relaxed 32 placings, and has a work of separation of 2.82 J/m² for this one", "ScAl₃N₄ ends, before relaxing and in one cell of its face, in ScAl₃N₄, ScAl₃N₄ at 1.6 Å", "InGaO₃(0001) is made neutral by a partly filled outer plane, and ends, before relaxing and in 2 cells of its face, in GaO, O₂ at 2.0 Å", "ScAl₃N₄'s indices are on its ordered cell's axes, and its (010) is the (11-20) face of its parent wurtzite"], "other_endings": [], "bonding": "shortest distance across 1.72 Å (O–Al, the film's atom first); contacts within 1.17 times their covalent radii and 0.7 Å of both atoms' shortest: O–Al 5.3 per nm² at 1.72–1.80 Å, Ga–N 5.3 per nm² at 1.93 Å, O–Sc 1.8 per nm² at 2.41 Å", "structure": {"cell_A": [[5.592, 0.0, 0.0], [0.0, 10.111, 0.0], [0.0, 0.0, 51.2]], "symbols": "Sc Al Al Al N N N N Sc Al Al Al N N N N Sc Al Al Al N N N N Sc Al Al Al N N N N Sc Al Al Al N N N N Sc Al Al Al N N N N Sc Al Al Al N N N N Sc Al Al Al N N N N Sc Al Al Al N N N N Sc Al Al Al N N N N Sc Al Al Al N N N N Sc Al Al Al N N N N Ga O O O In In O O Ga O Ga O O O In In O O Ga O Ga O O O In In O O O Ga Ga O O O In In O O Ga O Ga O O O In In O O Ga O Ga O O O In In O O O Ga Ga O O O In In O O Ga O Ga O O O In In O O Ga O Ga O O O In In O O O Ga", "substrate_atoms": 96, "positions_from_the_learned_potential_A": [[2.72, 4.99, 6.76], [4.48, 2.71, 7.34], [3.01, 0.13, 7.21], [4.41, 7.66, 7.24], [4.64, 4.47, 7.04], [2.86, 1.93, 7.13], [4.55, 9.41, 6.84], [2.78, 6.93, 7.12], [0.03, 10.06, 8.44], [1.87, 7.6, 8.58], [5.57, 5.1, 8.53], [1.83, 2.55, 8.58], [2.0, 9.51, 8.57], [0.0, 7.06, 8.59], [1.73, 4.41, 8.45], [0.01, 2.03, 8.63], [2.77, 5.04, 10.11], [4.69, 2.62, 10.22], [2.84, 0.04, 10.18], [4.64, 7.6, 10.21], [4.78, 4.52, 10.18], [2.82, 2.01, 10.19], [4.58, 9.48, 10.11], [2.78, 7.12, 10.2], [0.0, 10.11, 11.77], [1.91, 7.68, 11.77], [0.04, 5.11, 11.77], [1.86, 2.54, 11.77], [2.0, 9.58, 11.77], [0.04, 7.07, 11.77], [1.76, 4.41, 11.77], [0.0, 2.08, 11.77], [2.8, 5.05, 13.37], [4.7, 2.63, 13.37], [2.83, 0.05, 13.37], [4.66, 7.6, 13.37], [4.79, 4.53, 13.37], [2.84, 2.01, 13.37], [4.55, 9.47, 13.37], [2.8, 7.13, 13.37], [0.0, 10.11, 14.97], [1.91, 7.68, 14.97], [0.04, 5.11, 14.97], [1.86, 2.54, 14.97], [2.0, 9.58, 14.97], [0.04, 7.07, 14.97], [1.76, 4.41, 14.97], [0.0, 2.08, 14.97], [2.8, 5.05, 16.57], [4.7, 2.63, 16.57], [2.83, 0.05, 16.57], [4.66, 7.6, 16.57], [4.79, 4.53, 16.57], [2.84, 2.01, 16.57], [4.55, 9.47, 16.57], [2.8, 7.13, 16.57], [0.0, 10.11, 18.17], [1.91, 7.68, 18.17], [0.04, 5.11, 18.17], [1.86, 2.54, 18.17], [2.0, 9.58, 18.17], [0.04, 7.07, 18.17], [1.76, 4.41, 18.17], [0.0, 2.08, 18.17], [2.81, 5.06, 19.77], [4.69, 2.6, 19.75], [2.82, 0.05, 19.79], [4.65, 7.62, 19.77], [4.79, 4.51, 19.73], [2.83, 2.0, 19.74], [4.56, 9.49, 19.81], [2.79, 7.14, 19.75], [5.56, 10.06, 21.49], [1.88, 7.67, 21.34], [0.05, 5.09, 21.3], [1.85, 2.54, 21.32], [1.97, 9.57, 21.4], [0.0, 7.09, 21.36], [1.78, 4.42, 21.36], [0.01, 2.01, 21.31], [2.84, 5.04, 23.02], [4.67, 2.55, 22.87], [2.75, 0.03, 23.04], [4.6, 7.62, 22.97], [4.8, 4.42, 22.8], [2.81, 1.94, 22.85], [4.51, 9.49, 23.22], [2.76, 7.16, 22.92], [5.35, 10.09, 24.98], [1.81, 7.65, 24.5], [0.18, 5.01, 24.27], [1.83, 2.54, 24.42], [1.77, 9.58, 24.67], [0.03, 6.95, 24.44], [1.8, 4.32, 24.49], [5.58, 2.0, 24.52], [0.46, 1.48, 43.77], [0.52, 3.16, 44.44], [2.81, 3.17, 41.91], [0.11, 1.48, 41.98], [3.74, 1.48, 40.94], [1.02, 3.16, 40.78], [1.89, 4.85, 39.76], [4.71, 3.16, 39.83], [1.94, 4.85, 37.84], [3.83, 1.48, 37.84], [4.74, 3.17, 37.84], [1.04, 3.16, 37.84], [1.91, 4.85, 35.88], [4.7, 3.16, 35.88], [3.79, 1.48, 34.81], [0.99, 3.17, 34.81], [2.87, 3.17, 33.74], [0.08, 1.48, 33.74], [2.84, 3.17, 31.78], [3.74, 1.48, 31.79], [0.04, 1.48, 31.78], [0.94, 3.17, 31.79], [2.87, 3.12, 29.82], [0.05, 1.49, 29.83], [3.76, 1.47, 28.8], [1.04, 3.19, 28.69], [1.99, 4.82, 27.77], [4.74, 3.0, 27.69], [2.97, 1.86, 25.63], [4.49, 2.88, 25.85], [0.46, 4.85, 43.77], [0.52, 6.54, 44.44], [2.81, 6.54, 41.91], [0.11, 4.85, 41.98], [3.74, 4.85, 40.94], [1.02, 6.53, 40.78], [1.89, 8.22, 39.76], [4.71, 6.53, 39.83], [1.94, 8.22, 37.84], [3.84, 4.85, 37.84], [4.74, 6.54, 37.84], [1.04, 6.54, 37.84], [1.91, 8.22, 35.88], [4.7, 6.54, 35.88], [3.79, 4.85, 34.81], [0.99, 6.54, 34.81], [2.87, 6.54, 33.74], [0.08, 4.85, 33.74], [2.84, 6.54, 31.78], [3.74, 4.85, 31.79], [0.04, 4.85, 31.78], [0.94, 6.54, 31.79], [2.88, 6.62, 29.78], [0.06, 4.85, 29.78], [3.79, 4.86, 28.82], [1.09, 6.55, 28.6], [1.83, 8.57, 27.72], [4.78, 6.6, 27.69], [4.62, 4.68, 25.59], [4.4, 6.52, 25.88], [0.46, 8.22, 43.77], [0.52, 9.91, 44.44], [2.81, 9.91, 41.91], [0.11, 8.22, 41.98], [3.74, 8.22, 40.94], [1.02, 9.9, 40.78], [1.89, 1.48, 39.76], [4.71, 9.9, 39.83], [1.94, 1.48, 37.84], [3.84, 8.22, 37.84], [4.74, 9.91, 37.84], [1.04, 9.91, 37.84], [1.91, 1.48, 35.88], [4.7, 9.91, 35.88], [3.79, 8.22, 34.81], [0.99, 9.91, 34.81], [2.87, 9.91, 33.74], [0.08, 8.22, 33.74], [2.84, 9.91, 31.78], [3.74, 8.22, 31.79], [0.04, 8.22, 31.78], [0.94, 9.91, 31.79], [3.04, 9.89, 29.86], [0.01, 8.2, 29.79], [3.77, 8.24, 28.62], [1.03, 9.89, 29.13], [1.83, 1.23, 27.78], [4.3, 9.9, 27.06], [2.77, 7.15, 25.83], [2.52, 0.05, 26.37]], "relaxed_positions_A": [[2.72, 4.99, 6.76], [4.48, 2.71, 7.34], [3.01, 0.13, 7.21], [4.41, 7.66, 7.24], [4.64, 4.47, 7.04], [2.86, 1.93, 7.13], [4.55, 9.41, 6.84], [2.78, 6.93, 7.12], [0.03, 10.06, 8.44], [1.87, 7.6, 8.58], [5.57, 5.1, 8.53], [1.83, 2.55, 8.58], [2.0, 9.51, 8.57], [0.0, 7.06, 8.59], [1.73, 4.41, 8.45], [0.01, 2.03, 8.63], [2.77, 5.04, 10.11], [4.69, 2.62, 10.22], [2.84, 0.04, 10.18], [4.64, 7.6, 10.21], [4.78, 4.52, 10.18], [2.82, 2.01, 10.19], [4.58, 9.48, 10.11], [2.78, 7.12, 10.2], [0.0, 10.11, 11.77], [1.91, 7.68, 11.77], [0.04, 5.11, 11.77], [1.86, 2.54, 11.77], [2.0, 9.58, 11.77], [0.04, 7.07, 11.77], [1.76, 4.41, 11.77], [0.0, 2.08, 11.77], [2.8, 5.05, 13.37], [4.7, 2.63, 13.37], [2.83, 0.05, 13.37], [4.66, 7.6, 13.37], [4.79, 4.53, 13.37], [2.84, 2.01, 13.37], [4.55, 9.47, 13.37], [2.8, 7.13, 13.37], [0.0, 10.11, 14.97], [1.91, 7.68, 14.97], [0.04, 5.11, 14.97], [1.86, 2.54, 14.97], [2.0, 9.58, 14.97], [0.04, 7.07, 14.97], [1.76, 4.41, 14.97], [0.0, 2.08, 14.97], [2.8, 5.05, 16.57], [4.7, 2.63, 16.57], [2.83, 0.05, 16.57], [4.66, 7.6, 16.57], [4.79, 4.53, 16.57], [2.84, 2.01, 16.57], [4.55, 9.47, 16.57], [2.8, 7.13, 16.57], [0.0, 10.11, 18.17], [1.91, 7.68, 18.17], [0.04, 5.11, 18.17], [1.86, 2.54, 18.17], [2.0, 9.58, 18.17], [0.04, 7.07, 18.17], [1.76, 4.41, 18.17], [0.0, 2.08, 18.17], [2.81, 5.05, 19.77], [4.7, 2.6, 19.75], [2.82, 0.05, 19.79], [4.65, 7.62, 19.76], [4.8, 4.51, 19.74], [2.84, 2.01, 19.75], [4.57, 9.49, 19.82], [2.8, 7.14, 19.76], [5.56, 10.06, 21.49], [1.89, 7.67, 21.35], [0.06, 5.1, 21.31], [1.86, 2.55, 21.32], [1.98, 9.57, 21.4], [0.01, 7.1, 21.37], [1.79, 4.43, 21.37], [0.02, 2.0, 21.32], [2.86, 5.04, 23.03], [4.68, 2.56, 22.87], [2.76, 0.05, 23.03], [4.61, 7.62, 22.98], [4.82, 4.43, 22.82], [2.82, 1.96, 22.87], [4.52, 9.5, 23.23], [2.77, 7.16, 22.94], [5.34, 10.09, 24.98], [1.83, 7.66, 24.52], [0.21, 5.02, 24.28], [1.84, 2.56, 24.42], [1.76, 9.59, 24.66], [0.05, 6.96, 24.46], [1.83, 4.34, 24.54], [5.6, 2.0, 24.53], [0.4, 1.46, 43.77], [0.46, 3.14, 44.45], [2.76, 3.14, 41.91], [0.05, 1.46, 41.99], [3.68, 1.46, 40.95], [0.96, 3.14, 40.78], [1.84, 4.83, 39.77], [4.65, 3.14, 39.84], [1.88, 4.83, 37.85], [3.78, 1.46, 37.85], [4.68, 3.14, 37.85], [0.98, 3.14, 37.85], [1.85, 4.83, 35.88], [4.65, 3.14, 35.88], [3.73, 1.46, 34.82], [0.93, 3.14, 34.82], [2.81, 3.14, 33.75], [0.02, 1.46, 33.75], [2.78, 3.14, 31.79], [3.68, 1.46, 31.79], [-0.01, 1.46, 31.79], [0.89, 3.14, 31.79], [2.82, 3.09, 29.84], [0.0, 1.47, 29.84], [3.72, 1.44, 28.79], [0.99, 3.17, 28.7], [1.93, 4.81, 27.78], [4.69, 2.99, 27.71], [2.98, 1.87, 25.63], [4.51, 2.89, 25.85], [0.4, 4.83, 43.77], [0.46, 6.51, 44.45], [2.76, 6.51, 41.91], [0.05, 4.83, 41.99], [3.68, 4.83, 40.95], [0.96, 6.51, 40.78], [1.84, 8.2, 39.77], [4.65, 6.51, 39.84], [1.88, 8.2, 37.85], [3.78, 4.83, 37.85], [4.68, 6.51, 37.85], [0.98, 6.51, 37.85], [1.85, 8.2, 35.88], [4.65, 6.51, 35.88], [3.73, 4.83, 34.82], [0.93, 6.51, 34.82], [2.81, 6.51, 33.75], [0.02, 4.83, 33.75], [2.78, 6.51, 31.79], [3.68, 4.83, 31.79], [-0.01, 4.83, 31.79], [0.89, 6.51, 31.79], [2.83, 6.58, 29.82], [0.01, 4.82, 29.81], [3.74, 4.84, 28.8], [1.03, 6.54, 28.64], [1.75, 8.49, 27.77], [4.73, 6.57, 27.72], [4.65, 4.7, 25.61], [4.42, 6.53, 25.88], [0.4, 8.2, 43.77], [0.46, 9.88, 44.45], [2.76, 9.88, 41.91], [0.05, 8.2, 41.99], [3.68, 8.2, 40.95], [0.96, 9.88, 40.78], [1.83, 1.46, 39.77], [4.65, 9.88, 39.84], [1.88, 1.46, 37.85], [3.78, 8.2, 37.85], [4.68, 9.88, 37.85], [0.98, 9.88, 37.85], [1.85, 1.46, 35.88], [4.65, 9.88, 35.88], [3.73, 8.2, 34.82], [0.93, 9.88, 34.82], [2.81, 9.88, 33.75], [0.02, 8.2, 33.75], [2.78, 9.88, 31.79], [3.68, 8.2, 31.79], [-0.01, 8.2, 31.79], [0.89, 9.88, 31.79], [2.96, 9.88, 29.87], [-0.07, 8.19, 29.83], [3.7, 8.22, 28.62], [0.96, 9.86, 29.11], [1.77, 1.21, 27.77], [4.25, 9.91, 27.12], [2.82, 7.24, 25.86], [2.5, 0.11, 26.33]], "largest_force_eV_per_A": 0.032}, "notes_on_the_results": {"warnings": ["InGaO₃'s bare levels, and so the dipole, are those of its partly filled plane, and may be far from a real surface's. So may the line-up, where the crystals hardly bond.", "The joined cell has rearranged, moving an atom of Ga in InGaO₃ by 2.3 Å, and another search could end elsewhere.", "The crystals have begun to react or mix, and the values include that. These atoms have lost at least half of their shortest bonds to their own crystal, and are bonded to the other: 1 O of InGaO₃ (from Ga to Al)."]}, "run_times": ["structure search with the learned potential PET-MAD and D3 (186 atoms): 424 s on 16 vCPUs (AMD EPYC).", "r²SCAN+rVV10 potentials and edges of a bulk crystal in our DFT code, 2 runs (8 to 10 atoms): 4 to 6 s each on 16 vCPUs (AMD EPYC).", "HSE06 band edges of a bulk crystal in our DFT code, 2 runs (8 to 10 atoms): 8 s each on 16 vCPUs (AMD EPYC).", "r²SCAN+rVV10 relaxation of a slab in our DFT code, 3 runs (90 to 186 atoms): 75 to 991 s each on 16 vCPUs (Intel Xeon).", "r²SCAN+rVV10 single point of a slab in our DFT code, 3 runs (90 to 186 atoms): 20 to 163 s each on 16 vCPUs (AMD EPYC, Intel Xeon)."]}